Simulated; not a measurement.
{"property": "cleavage", "host": "InP", "host_structure": "zinc-blende", "plane": "(1 1 1)", "series": ["The cleavage of zinc-blende InP", "The cleavage of zinc-blende crystals on (1 1 1)"], "definition": "The work of separation is the energy to part the crystal at a cut, per unit area, and so is the sum of the two new faces' energies. The rigid one moves the two sides apart with no atom relaxed, and the traction is its slope with the opening. The cut is the one with the lowest relaxed work that was found in the plane's own cell, and the lowest work also counts any wider cell that was searched. Griffith's toughness is the stress intensity at which a sharp mode-I crack on this plane releases the lowest work, by anisotropic elasticity in plane strain. It is given as a range over the directions of the crack's front. It leaves out lattice trapping and plastic flow, so a ductile metal's real toughness is far higher. The z axis is the plane's normal, so a slab's upper face is (1 1 1).", "method": "r²SCAN in VASP 6.6.1 (a patched build), on 12 atoms that are 20.5 Å thick, in a cell of 4.18 × 4.18 Å at 60°, with about 12.5 Å of vacuum once they're apart. The learned potential PET-MAD ranked 3 cuts of the plane's own cell, and searched the lowest for other forms, in 62 relaxations from shakes and bursts of heat. It searched 1 doubled cell and the 2×2 one likewise, for reconstructions and stepped cuts, in 3538 more. r²SCAN then relaxed the starts that are listed, and every value and structure here is DFT's. No atom was added or removed, and a reconstruction of a longer period would be missed. Proposed forms in which a layer peels off were left out, since in a metastable crystal they begin another phase. So were clean faces on which the search's heat or hard shakes had put an atom on another element's site, or sunk one metal below another, which takes diffusion. The slab's middle, with 4 of its atoms, was held as in the crystal. The rest was relaxed on 36 k-points, and the energy is on 75 k-points, with Gaussian smearing of 0.1 eV and, where its faces differ, a dipole correction. A relaxation had that only if the slab has a gap and its two vacuum levels differ by over 1 eV. The closed cell has the same points in the plane, and its cut was opened by lengthening its third vector, with fewer points along that as it opens. All values are from plane waves to 600 eV and the PAW datasets In_d_GW and P_h. Stresses were corrected for the basis's Pulay stress. Moments, parallel on each face, were tried on the atoms that lose bonds, in the rigid cut and in any low slab with a gap under 0.6 eV. A magnetic state is given if it's over 4 meV lower, so where moments are just setting in, a traction can be too high by a few per cent of the peak. PBEsol and r²SCAN+rVV10 repeated the key energies, and the traction at r²SCAN's peak, as single points on its structures, strained to their own lattices, but for r²SCAN+rVV10, which is on r²SCAN's. HSE06 repeated the relaxed work on the unstrained structures and 16 k-points, with r²SCAN's change to the finer mesh added. The other functionals had the starting moments of r²SCAN's magnetic states, and tried no others. Bader's charges are from critic2. Neighbours are listed out to 3.12 Å, or to 1.22 times the nearest one's distance if that is more, and gaps are those on the k-mesh. There is no spin–orbit coupling, zero-point motion or temperature.", "known_errors": "On the cases calculated so far, the main method missed its check against published measurements, most of them taken from abstracts or at second hand: Griffith's toughness was off by 31% (0.18 MPa√m) at the median of 37 measured planes of brittle crystals, and too low in 25, and the order was right in 92% of the pairs whose measurements differ by over 30%. The plane of lowest toughness was one that is seen to cleave most readily in 36 of 47 crystals. In a sample of planes, a finer k-mesh or a thicker slab moved the work by under 1%, but by 3% where a face reconstructs deeply. Single points in a second code, our DFT code, on the same structures gave most works within 2%, and all within about 4%. With dispersion a slab still attracts its images: twice the vacuum raised such functionals' works by up to 0.013 J/m², which is 3% of a layered crystal's. A harder search of the wider cells was then added wherever a wider form competes, except in metallic elements, but such a plane may have a still lower one. The traction is that of the cut of the lowest rigid work, and on the learned potential another cut's peak is over 10% lower in 4% of planes.", "doubts": ["Some of these results are doubtful; see the notes after them."], "rigid_work_of_separation_J_per_m2": {"r2SCAN": 2.62, "PBEsol": 2.58, "r2SCAN+rVV10": 2.85}, "relaxed_work_of_separation_J_per_m2": {"r2SCAN": 2.59, "PBEsol": 2.55, "r2SCAN+rVV10": 2.82, "HSE06": 2.68}, "relaxed_work_of_separation_in_a_wider_cell_J_per_m2": {"r2SCAN": 1.788, "PBEsol": 1.668, "r2SCAN+rVV10": 2.02, "HSE06": 1.751}, "agreement_on_the_lowest_work": "The methods span 0.352 J/m², or 19% of their mean size.", "peak_traction_GPa": {"r2SCAN": 15.7, "PBEsol": 15.1, "r2SCAN+rVV10": 16.3}, "agreement_on_the_traction": "The methods span 1.2 GPa, or 8% of their mean size.", "opening_at_the_peak_r2SCAN_ang": 0.6, "Griffith_toughness_r2SCAN_MPa_sqrt_m": [0.419, 0.423], "stiffness_along_the_normal_r2SCAN_GPa": 129, "cut": {"bonds_broken_in_the_cell": "1 In–P of 2.56 Å", "outermost_atoms": "1 In on the upper face and 1 P on the lower", "gap_between_its_atomic_planes_ang": 2.56, "bonds_broken_per_nm2": 6.6, "rigid_work_per_broken_bond_r2SCAN_eV": 2.47}, "perfect_crystal_r2SCAN": {"space_group": "F-43m (216)", "conventional_cell_to_which_the_indices_refer": {"a_ang": 5.906}, "gap_eV": 1.02, "atoms": [{"element": "P", "neighbours_ang": "4 In at 2.558", "bader_charge_e": -0.96}, {"element": "In", "neighbours_ang": "4 P at 2.558", "bader_charge_e": 0.96}]}, "rigid_opening_r2SCAN": {"columns": ["opening_ang", "energy_J_per_m2", "traction_GPa", "gap_eV", "largest_moment_muB"], "rows": ["0 | 0.0 | 0.02 | 1.02 | –", "0.15 | 0.07 | 8.44 | 0.94 | –", "0.3 | 0.235 | 13.0 | 0.8 | –", "0.45 | 0.447 | 15.1 | 0.61 | –", "0.6 | 0.68 | 15.7 | 0.42 | –", "0.8 | 0.992 | 15.3 | 0.19 | –", "1.05 | 1.354 | 13.6 | 0.0 | –", "1.4 | 1.782 | 10.8 | 0.0 | –", "1.9 | 2.195 | 5.68 | 0.0 | 0.13", "2.6 | 2.458 | 2.15 | 0.0 | 0.18", "3.6 | 2.572 | 0.38 | 0.0 | 0.2", "apart | 2.619 | – | 0.0 | 0.21"]}, "starts_on_the_coarser_mesh_r2SCAN": [{"start": "the rigid cut", "work_J_per_m2": 2.79}, {"start": "a trial of moments", "work_J_per_m2": 2.59, "ended": "as the one given"}, {"start": "a shake of the best", "work_J_per_m2": 2.59}, {"start": "the potential's lowest", "cells": 4, "cut": "another, which is stepped", "work_J_per_m2": 1.79, "ended": "as the one given"}, {"start": "the potential's lowest", "cells": 4, "cut": "another, which is stepped", "work_J_per_m2": 2.11}, {"start": "a trial of moments", "cells": 4, "cut": "another, which is stepped", "work_J_per_m2": 2.11}, {"start": "the potential's lowest", "cells": 4, "work_J_per_m2": 2.22}, {"start": "a shake of the best", "cells": 4, "cut": "another, which is stepped", "work_J_per_m2": 1.79}], "relaxed_slab_r2SCAN": {"slab_gap_eV": 0.0, "work_function_eV": {"upper_face": 3.98, "lower_face": 5.37}, "moment_muB_per_cell": 1.39, "outermost_atoms_of_the_upper_face": [{"element": "In", "depth_ang": 0.0, "moved_outwards_ang": 0.0, "moved_sideways_ang": 0.0, "neighbours_ang": "3 P at 2.547", "bader_charge_e": 0.7, "moment_muB": 0.21}, {"element": "P", "depth_ang": 0.82, "moved_outwards_ang": 0.04, "moved_sideways_ang": 0.0, "neighbours_ang": "3 In at 2.547, 1 In at 2.590", "bader_charge_e": -0.92, "moment_muB": 0.04}], "outermost_atoms_of_the_lower_face": [{"element": "P", "depth_ang": 0.0, "moved_outwards_ang": -0.07, "moved_sideways_ang": 0.0, "neighbours_ang": "3 In at 2.519", "bader_charge_e": -0.74, "moment_muB": 0.14}, {"element": "In", "depth_ang": 0.73, "moved_outwards_ang": 0.05, "moved_sideways_ang": 0.0, "neighbours_ang": "3 P at 2.519, 1 P at 2.611", "bader_charge_e": 0.94, "moment_muB": 0.0}], "structure": {"cell_ang": [[4.176, 0.0, 0.0], [2.088, 3.617, 0.0], [0.0, 0.0, 30.4]], "atoms_ang": ["P 0.000 0.000 6.321", "In 2.088 1.206 7.051", "P 2.088 1.206 9.663", "In 4.176 2.411 10.490", "P 4.176 2.411 13.070", "In 6.265 3.617 13.923", "P 6.265 3.617 16.480", "In 8.353 4.823 17.333", "P 8.353 4.823 19.910", "In 10.441 6.028 20.747", "P 10.441 6.028 23.336", "In 12.529 7.234 24.157"]}}, "slab_in_the_wider_cell_r2SCAN": {"cell": "8.35 × 8.35 Å at 60°", "sort": "a stepped cut, which shares the atoms otherwise between the sides", "slab_gap_eV": 0.24, "ionisation_energy_of_the_highest_filled_level_which_may_be_a_surface_state_eV": {"upper_face": 4.61, "lower_face": 4.74}, "outermost_atoms_of_the_upper_face": [{"element": "In", "depth_ang": 0.0, "neighbours_ang": "2 P at 2.497, 1 P at 2.593", "bader_charge_e": 0.84}, {"element": "P", "depth_ang": 0.06, "neighbours_ang": "2 In at 2.498, 1 In at 2.597", "bader_charge_e": -0.76}, {"element": "P", "depth_ang": 0.13, "neighbours_ang": "3 In at 2.593, 1 In at 2.615", "bader_charge_e": -1.0}], "outermost_atoms_of_the_lower_face": [{"element": "In", "depth_ang": 0.0, "neighbours_ang": "3 P at 2.608", "bader_charge_e": 0.81}, {"element": "P", "depth_ang": 1.04, "neighbours_ang": "3 In at 2.521", "bader_charge_e": -0.82}, {"element": "P", "depth_ang": 1.29, "neighbours_ang": "1 In at 2.594, 3 In at 2.615", "bader_charge_e": -0.94}, {"element": "In", "depth_ang": 1.73, "neighbours_ang": "3 P at 2.594, 1 P at 2.719", "bader_charge_e": 0.99}, {"element": "In", "depth_ang": 2.22, "neighbours_ang": "1 P at 2.521, 1 P at 2.536, 2 P at 2.618", "bader_charge_e": 0.91}], "structure": {"cell_ang": [[8.353, 0.0, 0.0], [4.176, 7.234, 0.0], [0.0, 0.0, 33.0]], "atoms_ang": ["P 2.090 1.349 8.845", "P 4.053 4.749 8.845", "P 6.266 1.204 8.590", "P 8.481 4.748 8.845", "In 2.091 3.615 7.553", "In 6.268 6.026 9.283", "In 8.195 2.317 9.773", "In 10.443 6.211 9.773", "P 4.185 2.406 12.303", "P 6.266 6.027 12.002", "P 8.346 2.406 12.303", "P 10.442 6.036 12.303", "In 4.338 2.317 9.773", "In 8.313 7.209 13.063", "In 10.442 3.616 13.072", "In 12.572 7.209 13.064", "P 6.264 3.617 15.628", "P 8.353 7.233 15.628", "P 10.441 3.617 15.628", "P 12.529 7.233 15.628", "In 6.266 3.664 13.063", "In 10.441 8.439 16.480", "In 12.529 4.822 16.480", "In 14.617 8.439 16.480", "P 8.353 4.822 19.038", "P 10.441 8.439 19.038", "P 12.529 4.822 19.038", "P 14.617 8.439 19.038", "In 8.353 4.822 16.480", "In 12.532 9.649 19.892", "In 14.620 6.026 19.893", "In 16.703 9.646 19.866", "P 10.420 6.019 22.456", "P 12.526 9.667 22.456", "P 14.635 6.018 22.457", "P 16.705 9.645 22.401", "In 10.438 6.023 19.892", "In 14.656 10.828 23.351", "In 16.703 7.282 23.354", "In 18.750 10.828 23.354", "P 12.527 7.235 25.870", "P 14.861 10.709 25.936", "P 16.703 7.519 25.940", "P 18.545 10.709 25.940", "In 12.528 7.234 23.255", "In 14.461 13.174 25.999", "In 20.880 9.824 25.999", "In 18.946 13.174 26.000"]}}, "notes_on_the_results": {"doubts": ["The narrow slab relaxed without the dipole correction, though its faces' levels differ by 1.4 eV. With it its ions would move a little, and those levels with them.", "The cut's two faces differ, and charge or a field can pass between them through so thin a slab. The work may then depend on its thickness. The rigid cut has no gap, as is usual for a polar cut, whose work may be much lower with a stepped cut in a larger cell than was searched."]}, "run_times": ["r²SCAN relaxation of the crystal, in VASP (2 atoms): 186 s on 16 vCPUs (AMD EPYC).", "a search of cuts and their faces on the learned potential PET-MAD (12 atoms): 139 s on 16 vCPUs (AMD EPYC).", "r²SCAN relaxation of a slab, in VASP, 2 runs (12 atoms): 1,588 to 2,670 s each on 16 vCPUs (AMD EPYC).", "r²SCAN relaxation of a slab, from a shake, in VASP (12 atoms): 4,446 s on 16 vCPUs (Intel Xeon).", "r²SCAN single point of the closed cell, in VASP, 2 runs (12 atoms): 55 to 255 s each on 16 vCPUs (AMD EPYC, Intel Xeon).", "r²SCAN single point of a slab, in VASP, 3 runs (12 atoms): 225 to 3,437 s each on 16 vCPUs (AMD EPYC, Intel Xeon).", "r²SCAN single point of a partly opened cut, in VASP, 10 runs (12 atoms): 305 to 1,218 s each on 16 vCPUs (AMD EPYC, Intel Xeon).", "PBEsol relaxation of the crystal, in VASP (2 atoms): 40 s on 16 vCPUs (AMD EPYC).", "PBEsol single point of the closed cell, in VASP (12 atoms): 78 s on 16 vCPUs (AMD EPYC).", "PBEsol single point of a slab, in VASP, 3 runs (12 atoms): 310 to 670 s each on 16 vCPUs (AMD EPYC).", "PBEsol single point of a partly opened cut, in VASP (12 atoms): 77 s on 16 vCPUs (AMD EPYC).", "r²SCAN+rVV10 single point of the closed cell, in VASP (12 atoms): 214 s on 16 vCPUs (AMD EPYC).", "r²SCAN+rVV10 single point of a slab, in VASP, 3 runs (12 atoms): 1,346 to 1,632 s each on 16 vCPUs (AMD EPYC).", "r²SCAN+rVV10 single point of a partly opened cut, in VASP (12 atoms): 249 s on 16 vCPUs (AMD EPYC).", "HSE06 single point of the closed cell, in VASP (12 atoms): 621 s on 32 vCPUs (AMD EPYC).", "HSE06 single point of a slab, in VASP, 3 runs (12 to 48 atoms): 2,597 to 27,310 s each on 32 vCPUs (AMD EPYC).", "a search of faces in a wider cell on the learned potential PET-MAD, 7 runs (24 to 48 atoms): 761 to 6,120 s each on 16 vCPUs (AMD EPYC, Intel Xeon).", "r²SCAN relaxation of a slab, in VASP, 5 runs (48 atoms): 3,420 to 15,197 s each on 32 vCPUs (AMD EPYC).", "r²SCAN trial of moments, in VASP, 4 runs (48 atoms): 2,979 to 8,011 s each on 32 vCPUs (AMD EPYC).", "r²SCAN relaxation of a slab, from a shake, in VASP (48 atoms): 5,460 s on 32 vCPUs (AMD EPYC).", "r²SCAN single point of a slab, in VASP, 4 runs (48 atoms): 1,470 to 9,866 s each on 32 vCPUs (AMD EPYC).", "PBEsol single point of a slab, in VASP, 2 runs (48 atoms): 3,008 to 3,613 s each on 32 vCPUs (AMD EPYC).", "r²SCAN+rVV10 single point of a slab, in VASP, 2 runs (48 atoms): 4,460 to 13,289 s each on 32 vCPUs (AMD EPYC).", "r²SCAN phonons and stiffness of the unstrained crystal, in VASP (32 atoms): 2,566 s on 32 vCPUs (AMD EPYC)."]}